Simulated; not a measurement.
{"formula": "ScNb6Sn5", "space_group": "R-3m", "property": "orbital make-up of the electronic states", "method": {"name": "r²SCAN, with Löwdin's projections of the states", "program": "our DFT code", "known_error": "In our tests on 61 crystals, our DFT code and VASP agreed within 0.05 eV on a centre and 1 point on a share nine times in ten, but another choice of orbitals often changes a share by 10 to 60% of itself, and typically moves a centre by 0.1 eV, or by 0.3 for an early metal's d and 0.7 for a metal's p."}, "notes": ["Our DFT code projects the states on free atoms' orbitals, made orthogonal by Löwdin's method, and our own script averages over energy, so counts and shares are approximate.", "A shell's centre is the mean energy of the middle 80% of its filled states, over all its element's atoms, and its marks are the means around their 10% and 90% points. Its count includes its share of the bonds, so a formally empty shell has one too.", "Energies are from the Fermi level, and states are counted down to −17 eV. A shell may have gaps between its marks, so its centre is a mean and needn't be a level. Weight in a distant band can pull a mark far out, and the centre too.", "Densities of states are of both spins, and are converged to about 5%, except beside narrow peaks and in dips. Those at the Fermi level are averaged over about 0.1 eV, so beside a steep edge they take in its tail.", "The rest of the states lies in shells that aren't named, such as most elements' outer s, or in no orbital, as between the atoms. Most metals' empty p shells aren't projected on, so their neighbours' counts and shares take in part of that weight.", "The d shell of Sc is wide enough to take in part of the neighbours' states, so its weight in the filled states and at the Fermi level can be too high.", "These states are calculated without spin–orbit coupling, which would split Sn 5p."], "values": {"filled_shells": {"Sc 3d": {"electrons_per_atom": 1.8, "centre_eV": -1.57, "lower_mark_eV": -5.1, "upper_mark_eV": -0.5}, "Nb 4d": {"electrons_per_atom": 4.3, "centre_eV": -2.05, "lower_mark_eV": -4.9, "upper_mark_eV": -0.6}, "Sn 5s": {"electrons_per_atom": 1.3, "centre_eV": -7.85, "lower_mark_eV": -9.4, "upper_mark_eV": -4.3}, "Sn 5p": {"electrons_per_atom": 2.8, "centre_eV": -2.89, "lower_mark_eV": -5.5, "upper_mark_eV": -1.0}}, "states_at_the_fermi_level_per_eV_per_atom": 0.37, "mean_states_per_eV_per_atom_in_ranges_from_the_fermi_level": {"−1.5 to 0 eV": 0.81, "−0.3 to 0 eV": 0.4, "0 to 0.3 eV": 0.38, "0 to 1.5 eV": 0.61}, "shares_at_the_fermi_level_percent": {"Nb 4d": 74, "Sn 5p": 14, "Sc 3d": 6, "Sn 5s": 1, "the rest": 5}, "states_at_the_fermi_level_per_eV_per_atom_of_its_element": {"Sc 3d": 0.25, "Nb 4d": 0.54, "Sn 5s": 0.013, "Sn 5p": 0.13}}, "structure": {"cell": {"a": 5.787, "c": 51.2}, "sites": [["Sc", "6c", 0, 0, 0.0899], ["Nb", "18h", 0.1617, 0.8383, 0.4739], ["Nb", "18h", 0.1663, 0.8337, 0.2863], ["Sn", "6c", 0, 0, 0.0314], ["Sn", "6c", 0, 0, 0.1464], ["Sn", "6c", 0, 0, 0.2397], ["Sn", "6c", 0, 0, 0.3333], ["Sn", "6c", 0, 0, 0.4264]], "relaxed_in": "r²SCAN", "starting_structure": "a guess, made by putting other elements into another crystal's structure, and relaxing or resizing it with learned potentials"}, "ground_state": {"method": "r²SCAN", "program": "our DFT code", "energy_above_hull_meV_per_atom": 0, "magnetic_order": "none"}, "notes_on_the_results": {"notes": ["Within 1.5 eV of the Fermi level the density of states, per eV and atom and averaged over about 0.1 eV, is highest (1.10) at −1.00 eV. Within 1.5 eV of the Fermi level it is lowest (0.36) at +0.20 eV."]}, "run_times": {"this_property": ["Our DFT code, r²SCAN single point with density of states (24 atoms, 7×7×7 k-mesh, 13×13×13 k-mesh for the density of states): 4.7 min on 16 vCPUs (Intel Xeon)."]}}